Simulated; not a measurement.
{"series": "The ideal strength of hcp crystals in biaxial tension in (1 1 -2 0)", "what_changes": "the crystal", "about": "These values are gathered from the members' own records, and the series may have further members that aren't given here. A pair of members is compared in the methods that have both. The methods disagree on it if two put it in opposite orders, each by more than any stated margin, and it's otherwise too close to tell if one is within that margin. Signs are counted likewise. A percentage is null where the mean size is within the margin. Agreement between methods doesn't show that they're right.", "quantities": [{"quantity": "the peak stress, in GPa", "methods_and_checks": ["The ideal strength is the first peak of the true stress against the engineering strain, along a path that keeps the cell's periodicity and the symmetry that the load leaves. It is an upper bound for a crystal with no defects, and real ones usually fail far below it. Each functional followed its own path in VASP 6.6.1 (a patched build). Values of this sort haven't been checked against measurements."], "members": [{"member": "hcp Co", "note": "In PBEsol the path becomes unstable at about 11.2% strain and 30.7 GPa, which is 79% of its highest stress, by a long elastic wave that runs along about (0, 0, 1) in x, y and z and moves the atoms along (1, 0, 0). Beyond that the crystal would leave this path. It may fail there, or turn into a less symmetric form that carries more, which wasn't followed. r²SCAN wrongly puts hcp Co 33 meV an atom above fcc, and in it the basal planes gain about 4 meV an atom by pairing up, even with no load. Where the load's symmetry allows, its path falls into that form, so an early peak of its own is probably the functional's fault.", "PBEsol": 39.1, "r2SCAN": 38.1, "RPBE": 31.3}, {"member": "hcp Ru", "note": "In r²SCAN the path becomes unstable at about 6.6% strain and 34.6 GPa, which is 73% of its highest stress, by a soft phonon at q = (0.25, 0.25, 0). Beyond that the crystal would leave this path. It may fail there, or turn into a less symmetric form that carries more, which wasn't followed.", "r2SCAN": 47.6, "PBEsol": 49.6, "RPBE": 41.9}], "agreement": {"margin": 0.2, "all methods": {"on_each_member's_sign": {"agree": 2, "disagree": 0}, "on_each_pair's_order": {"agree": 1, "disagree": 0}}, "r2SCAN against PBEsol": {"on_each_member's_sign": {"agree": 2, "disagree": 0}, "on_each_pair's_order": {"agree": 1, "disagree": 0}, "mean_difference": -1.5, "mean_absolute_difference_as_percent_of_the_mean_size": 3.4, "mean_absolute_difference_in_changes_between_members_as_percent_of_their_mean_size": 9.5}, "RPBE against PBEsol": {"on_each_member's_sign": {"agree": 2, "disagree": 0}, "on_each_pair's_order": {"agree": 1, "disagree": 0}, "mean_difference": -7.75, "mean_absolute_difference_as_percent_of_the_mean_size": 17.5, "mean_absolute_difference_in_changes_between_members_as_percent_of_their_mean_size": 1.0}}}, {"quantity": "the strain at the peak, in per cent", "methods_and_checks": ["The ideal strength is the first peak of the true stress against the engineering strain, along a path that keeps the cell's periodicity and the symmetry that the load leaves. It is an upper bound for a crystal with no defects, and real ones usually fail far below it. Each functional followed its own path in VASP 6.6.1 (a patched build). Values of this sort haven't been checked against measurements."], "members": [{"member": "hcp Co", "note": "In PBEsol the path becomes unstable at about 11.2% strain and 30.7 GPa, which is 79% of its highest stress, by a long elastic wave that runs along about (0, 0, 1) in x, y and z and moves the atoms along (1, 0, 0). Beyond that the crystal would leave this path. It may fail there, or turn into a less symmetric form that carries more, which wasn't followed. r²SCAN wrongly puts hcp Co 33 meV an atom above fcc, and in it the basal planes gain about 4 meV an atom by pairing up, even with no load. Where the load's symmetry allows, its path falls into that form, so an early peak of its own is probably the functional's fault.", "PBEsol": 24.0, "r2SCAN": 23.0, "RPBE": 24.0}, {"member": "hcp Ru", "note": "In r²SCAN the path becomes unstable at about 6.6% strain and 34.6 GPa, which is 73% of its highest stress, by a soft phonon at q = (0.25, 0.25, 0). Beyond that the crystal would leave this path. It may fail there, or turn into a less symmetric form that carries more, which wasn't followed.", "r2SCAN": 14.0, "PBEsol": 14.0, "RPBE": 14.0}], "agreement": {"margin": 2.0, "all methods": {"on_each_member's_sign": {"agree": 2, "disagree": 0}, "on_each_pair's_order": {"agree": 1, "disagree": 0}}, "r2SCAN against PBEsol": {"on_each_member's_sign": {"agree": 2, "disagree": 0}, "on_each_pair's_order": {"agree": 1, "disagree": 0}, "mean_difference": -0.5, "mean_absolute_difference_as_percent_of_the_mean_size": 2.6, "mean_absolute_difference_in_changes_between_members_as_percent_of_their_mean_size": 10.0}, "RPBE against PBEsol": {"on_each_member's_sign": {"agree": 2, "disagree": 0}, "on_each_pair's_order": {"agree": 1, "disagree": 0}, "mean_difference": 0.0, "mean_absolute_difference_as_percent_of_the_mean_size": 0.0, "mean_absolute_difference_in_changes_between_members_as_percent_of_their_mean_size": 0.0}}}]}